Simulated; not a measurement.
{"formula": "CsIF8", "space_group": "P4/nmm", "property": "effective masses", "method": {"name": "r²SCAN without spin–orbit coupling or phonons, as the bare bands' conductivity masses, averaged over each edge's carriers at 300 K", "program": "The DFT code and BoltzTraP2 26.3.1", "known_error": "We have no test on bands as narrow as its holes', whose masses depend strongly on the functional, and whose real carriers often hop as small polarons, while in our tests the electrons' masses of 12 semiconductors were 8% off HSE06's."}, "notes": ["A carrier's mass is the harmonic mean over directions.", "The distance to the next band is the least at one k-point, among the states within 0.1 eV of the edge.", "A density-of-states mass gives the effective density of states at 300 K, and can lie under the conductivity mass where a band isn't parabolic.", "Values are capped at 50 mₑ. A heavier mass is only rough, and the interpolation's noise can make it far too light.", "Coordinates of k are in the reciprocal axes of the conventional cell.", "The remaining notes are on the crystal's structure and ground state.", "The gap of a halide in r²SCAN is typically 25 to 35% too narrow, by our tests."], "values": {"electron_mass_mₑ": 1.4, "electron_masses_by_direction_mₑ": {"in the ab plane": 1.3, "along c": 1.6}, "electron_density_of_states_mass_mₑ": 1.3, "effective_density_of_conduction_states_at_300_K_per_cm3": 3.7e+19, "conduction_bottom_at": "Γ", "distance_to_the_next_conduction_band_eV": 0.41, "hole_mass_mₑ": "over 50", "hole_masses_by_direction_mₑ": {"in the ab plane": "over 50", "along c": "over 50"}, "hole_density_of_states_mass_mₑ": 40, "effective_density_of_valence_states_at_300_K_per_cm3": 6.4e+21, "valence_top_at": "near k = (0, 0, 0.25)", "distance_to_the_next_valence_band_eV": 0.0}, "structure": {"origin_choice": 2, "cell": {"a": 7.861, "c": 5.154}, "sites": [["Cs", "2a", 0.75, 0.25, 0], ["I", "2c", 0.25, 0.25, 0.3854], ["F", "8i", 0.25, 0.0443, 0.583], ["F", "8j", 0.105, 0.105, 0.1817]], "relaxed_in": "r²SCAN", "starting_structure": "a guess, made by putting other elements into another crystal's structure, and relaxing or resizing it with learned potentials"}, "ground_state": {"method": "r²SCAN", "program": "dft", "energy_above_hull_meV_per_atom": 0, "magnetic_order": "none"}, "notes_on_the_results": {"notes": ["Holes, whose edge lies at a point near k = (0, 0, 0.25): 86 mₑ in the ab plane and 100 along c, with a harmonic mean of 90. Their density-of-states mass, with all bands and valleys, is 40.3 mₑ. At the edge's own wavevector, the next band lies 0.05 eV lower. Among the states within 0.1 eV of the edge, that vertical distance falls to zero."]}, "run_times": {"this_property": ["r²SCAN single point with band energies, 2 runs (20 atoms, 24 k-points): 15 s (bands at 1 k-point) and 16 s (bands at 27 k-points) on 4 vCPUs (Intel Xeon).", "r²SCAN single point with band energies, 4 runs (20 atoms, 24 k-points): from 7 s (bands at 50 k-points) to 27 s (bands at 320 k-points) on 16 vCPUs, summing to 60 s.", "BoltzTraP2, band interpolation and Boltzmann transport (20 atoms, 9 bands, 142 irreducible k-points): 5 s on 4 vCPUs (AMD EPYC).", "Together these used 18 vCPU-minutes."]}}